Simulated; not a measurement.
{"title": "Mg (adatom) + In (top layer) → Mg (top layer) + In (adatom), on InN(10-10)", "sort": "incorporation of an adatom", "process": "epitaxy on InN from the vapour, or its doping, pretreatment or contamination", "equation": "Mg (adatom) + In (top layer) → Mg (top layer) + In (adatom)", "surface": "InN(10-10): the unreconstructed m-plane. It is clean.", "series": [{"series": "incorporation of an adatom, as the crystal changes (dopant: Mg; its sublattice: cation sites; face: (10-10); cover: none)", "what_changes": "the crystal", "here": "InN"}, {"series": "incorporation of an adatom, as the dopant changes (its sublattice: cation sites; crystal: InN; face: (10-10); cover: none)", "what_changes": "the dopant", "here": "Mg"}, {"series": "incorporation of an adatom, as the face changes (dopant: Mg; its sublattice: cation sites; crystal: InN; cover: none)", "what_changes": "the face", "here": "(10-10)"}], "method": {"slab": "The slab has 6 atomic layers, and was built at the bulk's r²SCAN+rVV10 lattice constants. Its lowest two layers are held, as is the underside's ending of H. The top's reconstruction and cover were chosen, and weren't tested against others. For this record DFT relaxed all but the 48 held atoms of the slab's 113 (In₄₈MgN₄₈H₁₆), in a periodic cell of 14.15 by 11.41 Å at 90° (1.61 nm²) that is 22.5 Å high.", "dft": "Plane-wave PAW DFT in our DFT code, with a cutoff of 510 eV (around which the plane waves fade out), a 2×2 mesh of k-points shifted from Γ by 0.5 and 0.5 of a step, Gaussian smearing of 0.02 eV and a dipole correction. Structures were converged on r²SCAN+rVV10's own forces, to 0.03 eV/Å unless a doubt says otherwise, by our optimiser, in which a learned potential only chooses the next point. Each energy is then a single point with a search for lower electronic states, magnetic ones included. The values in HSE06-D3(BJ), rev-vdW-DF2, RPBE and ωB97M-V are such single points on r²SCAN+rVV10's structures, and not those methods' own minima or saddles. RPBE has no dispersion term, so can put a state that dispersion binds, as it does a large adsorbed molecule, far too high.", "search": "Where a state's sites or forms were searched, that was done with the potential PET-MAD (PET-MAD-S 1.6, learned from r²SCAN without spin), with D3(BJ) added. DFT relaxed the lowest few, and its lowest is given, passing over any that were seen to have split or swapped atoms. A lower form may exist."}, "known_errors": ["This sort of energy hasn't been checked against measurements.", "On our structures, mostly of non-metals, VASP's single points repeated 133 of r²SCAN+rVV10's barriers to 0.008 eV on average (1% of their mean size), and 159 reaction energies to 0.012 eV (1%). A finer k-mesh moved such values by under 0.01 eV on average (under 1%), and by 0.17 eV at most.", "Energies are electronic ones, extrapolated to no smearing, with no zero-point, thermal or entropy terms and no spin–orbit coupling. They hold for this slab and coverage, and the slab's size wasn't varied for this case."], "values": [{"quantity": "incorporation energy", "definition": "The change in energy as an adatom of Mg and one In atom of the top layer swap roles, which is negative where that is favoured. Each adatom is in the lowest place that was found near the site, other than those in which it enters the lattice, which can be lower. No path between the two was calculated.", "eV": {"r²SCAN+rVV10": -1.18, "HSE06-D3(BJ)": -1.38, "rev-vdW-DF2": -1.19, "RPBE": -1.32}, "agreement": "The slab's 3 methods with dispersion agree on the sign, and span 0.20 eV, or 17% of r²SCAN+rVV10's value. RPBE, without dispersion, has the same sign as r²SCAN+rVV10."}], "states": {"about": "All of these are r²SCAN+rVV10's, unless a key names another method. An atom's number is its place in the cell, and a bonded neighbour is any atom within about 1.3 times the sum of the covalent radii, which at a saddle can be a mere contact. A slab's gap and edges are those of the whole thin slab at its k-points, surface states and underside included, so they aren't the material's own. Those points omit Γ, so they can overstate even the slab's gap, and serve only to compare states. The dipole is the whole cell's, and is positive where its positive end is on top.", "each": [{"state": "Mg as an adatom", "formula": "In₄₈MgN₄₈H₁₆", "forms_relaxed_by_dft": 2, "bonded_neighbours_Å": {"Mg113": "N6 2.04, N7 2.04", "In2": "N22 2.13, N23 2.13, N6 2.17"}, "bader_charges_e": {"Mg113": 1.4, "In2": 1.17}, "gap_eV": {"r²SCAN+rVV10": 0.62, "HSE06-D3(BJ)": 0.82}, "band_edges_from_the_vacuum_eV": {"r²SCAN+rVV10": {"highest_filled": -4.24, "lowest_empty": -3.62}, "HSE06-D3(BJ)": {"highest_filled": -4.21, "lowest_empty": -3.39}}, "dipole_e_Å": 0.93, "positions_Å": "In2 5.36 2.87 14.74; N6 5.48 5.02 14.94; N7 8.67 5.02 14.94; N22 3.58 2.15 13.82; N23 7.07 2.12 13.72; Mg113 7.07 4.84 16.20"}, {"state": "Mg in the top layer, and the In atom that it displaced as an adatom nearby", "formula": "In₄₈MgN₄₈H₁₆", "forms_relaxed_by_dft": 7, "bonded_neighbours_Å": {"In113": "N6 2.11, In27 3.35, In26 3.35, In10 3.40", "Mg2": "N22 2.02, N23 2.02, N6 2.03"}, "bader_charges_e": {"In113": 0.59, "Mg2": 1.68}, "gap_eV": {"r²SCAN+rVV10": 1.22, "HSE06-D3(BJ)": 1.83}, "band_edges_from_the_vacuum_eV": {"r²SCAN+rVV10": {"highest_filled": -5.15, "lowest_empty": -3.94}, "HSE06-D3(BJ)": {"highest_filled": -5.46, "lowest_empty": -3.63}}, "dipole_e_Å": 0.75, "positions_Å": "Mg2 5.31 2.93 14.51; N6 5.31 4.93 14.83; In10 5.31 8.74 14.57; N22 3.58 2.17 13.79; N23 7.03 2.17 13.79; In26 3.53 5.64 13.81; In27 7.09 5.64 13.81; In113 5.31 6.03 16.63"}]}, "run_times": ["relaxations with the learned potential PET-MAD and D3(BJ), 2 runs (113 atoms): 141 to 204 s each on 8 vCPUs (AMD EPYC).", "r²SCAN+rVV10 relaxation in our DFT code, with the learned potential PET-MAD choosing the steps, 9 runs (113 atoms): 76 to 236 s each on 16 vCPUs (AMD EPYC).", "r²SCAN+rVV10 single point in our DFT code, with a search for lower electronic states, 9 runs (113 atoms): 230 to 329 s each on 16 vCPUs (AMD EPYC).", "rev-vdW-DF2 single point in our DFT code, with a search for lower electronic states, 2 runs (113 atoms): 188 to 211 s each on 16 vCPUs (AMD EPYC).", "RPBE single point in our DFT code, with a search for lower electronic states, 2 runs (113 atoms): 143 to 157 s each on 16 vCPUs (AMD EPYC).", "HSE06-D3(BJ) single point in our DFT code, with a search for lower electronic states, 2 runs (113 atoms): 26 to 27 s each on one H200.", "ωB97M-V single point in our DFT code, with a search for lower electronic states (113 atoms): 59 s on one H200."]}